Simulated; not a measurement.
{"property": "ideal tensile strength", "host": "CuAl2", "host_structure": "C16", "load": "tension along [1 0 0]", "series": ["Ideal strengths of C16 CuAl2", "The ideal strength of C16 crystals in tension along [1 0 0]"], "definition": "The crystal is stretched along [1 0 0], which is z, with its atoms and the other five stresses relaxed. The x axis is along [0 1 0]. The ideal strength is the first peak of the true stress against the engineering strain, along a path that keeps the cell's periodicity and the symmetry that the load leaves. It is an upper bound for a crystal with no defects, and real ones usually fail far below it.", "method": "r²SCAN, PBEsol and RPBE each relaxed the crystal and followed its own path, in VASP 6.6.1 (a patched build), in a cell of 6 atoms with 1,000 k-points and Methfessel–Paxton smearing of 0.2 eV. All values are from plane waves to 600 eV and the PAW datasets Cu_GW and Al. Stresses were corrected for the basis's Pulay stress. An optimiser of ours relaxed whatever the load's symmetry leaves free, until what was left should change the stress by about 1% or 0.02 GPa, though a point, even the peak, can be some 6% high where the crystal is about to give way. The highest point was then nudged, within that symmetry, and relaxed again more tightly. A fall of under 2% or 0.12 GPa isn't counted as a peak. The peak is the highest calculated point, so its strain can be off by half a step, and its stress can be about 2% low. The runs had no spin. r²SCAN's path was tested near its highest stress, and further back if it was unstable there. The test took the phonons by finite displacements (Phonopy), at the 4 wavevectors of a supercell of 24 atoms with 125 k-points, and long waves in every direction from the elastic constants under that stress. It misses instabilities at other wavevectors, and any that has healed by that strain. Wavevectors are in the conventional cell's reciprocal vectors. There is no spin–orbit coupling, zero-point motion or temperature.", "known_errors": "On the cases calculated so far, the main method missed its check against published measurements, most of them taken from abstracts or at second hand: the limit in tension should be at least the strength of the best whiskers, nanowires and sheets, and was 2.4 times that at the median of 31 axes. But it was over 10% below in 5, mostly fcc metals along [1 1 0], whose measurements are themselves doubtful. Over all, the order was right in 84% of the pairs whose measurements differ by over 30%. In a sample of cases, a finer k-mesh with less smearing moved most peaks by under 1%, but several metals' by up to 7%. Where a curve pauses, the mesh can also decide whether that pause counts as the first peak, and so change the value severalfold. Single points in a second code, our DFT code, on the same structures gave most peak stresses within 2%, and all over 1 GPa within 6%. A metal's first slope is less certain than its peak. ", "peak_stress_GPa": {"r2SCAN": 11.9, "PBEsol": 11.9, "RPBE": 10.2}, "agreement": "The methods span 1.7 GPa, or 15% of their mean size.", "strain_at_the_peak_percent": {"r2SCAN": 11.2, "PBEsol": 11.2, "RPBE": 11.2}, "how_the_path_ends": {"r2SCAN, PBEsol and RPBE": "The stress passes through a smooth peak."}, "earlier_instability": "In r²SCAN no tested phonon or long wave is clearly unstable at a strain of 8.8%, where the stress is 97% of its highest.", "peak_stress_over_modulus_under_this_load_r2SCAN": 0.074, "unstrained_crystal": {"space_group": "I4/mcm (140)", "conventional_cell_to_which_the_indices_refer": {"r2SCAN": {"a_ang": 5.986, "c_ang": 4.807}, "PBEsol": {"a_ang": 5.997, "c_ang": 4.826}, "RPBE": {"a_ang": 6.101, "c_ang": 4.917}}, "modulus_under_this_load_from_the_elastic_constants_r2SCAN_GPa": 161, "the_same_from_a_parabola_through_the_path's_first_three_points_r2SCAN_GPa": 178, "structure_r2SCAN": {"cell_ang": [[2.993, 2.403, -2.993], [-2.993, 2.403, 2.993], [2.993, -2.403, 2.993]], "atoms_ang": ["Cu 0.000 1.202 0.000", "Cu 0.000 3.605 0.000", "Al 3.947 0.000 0.955", "Al -0.955 2.403 2.038", "Al 0.955 0.000 2.038", "Al 2.038 2.403 0.955"]}}, "path_r2SCAN": {"columns": ["strain_percent", "stress_GPa", "energy_meV_per_atom", "volume_change_percent", "strain_along_x_percent", "strain_along_y_percent", "the_Al–Al_bond_that_stretches_most_ang"], "rows": ["0.0 | -0.01 | 0.0 | 0.0 | 0.0 | 0.0 | 3.069", "1.0 | 1.71 | 0.8 | 0.5 | -0.3 | -0.2 | 3.082", "2.5 | 4.04 | 4.7 | 1.2 | -0.7 | -0.5 | 3.104", "5.0 | 7.33 | 17.1 | 2.3 | -1.6 | -0.9 | 3.141", "7.5 | 10.8 | 37.1 | 3.6 | -2.5 | -1.2 | 3.182", "8.1 | 11.3 | 43.1 | 3.8 | -2.9 | -1.1 | 3.198", "8.8 | 11.6 | 49.3 | 4.0 | -3.4 | -1.1 | 3.214", "9.4 | 11.4 | 55.4 | 4.0 | -4.3 | -0.7 | 3.243", "10.0 | 11.7 | 61.5 | 4.1 | -4.6 | -0.8 | 3.253", "11.2 | 11.9 | 74.0 | 4.4 | -5.5 | -0.8 | 3.284", "11.9 | 11.8 | 80.2 | 4.4 | -6.0 | -0.7 | 3.303", "12.5 | 11.1 | 86.2 | 4.2 | -7.1 | -0.3 | 3.331"]}, "tests_of_stability_r2SCAN": {"columns": ["strain_percent", "lowest_phonon", "stiffness_of_the_softest_long_wave_GPa"], "rows": ["8.8 | 2.75 THz at Γ | 1.8"]}, "path_PBEsol_strain_percent_and_stress_GPa": "0.0 0.01; 1.0 1.64; 2.5 3.97; 5.0 7.28; 7.5 10.6; 10.0 11.6; 11.2 11.9; 12.5 11.8; 15.0 10.6", "path_RPBE_strain_percent_and_stress_GPa": "0.0 -0.03; 1.0 1.4; 2.5 3.48; 5.0 6.32; 7.5 9.13; 8.8 9.47; 10.0 10.0; 11.2 10.2; 11.9 10.1; 12.5 9.48", "at_the_highest_stress_r2SCAN": {"space_group": "Ibam (72)", "stresses_xx_yy_zz_yz_xz_xy_GPa_tension_positive": [-0.02, -0.02, 11.9, 0.0, 0.0, 0.0], "bonds_in_the_cell_with_their_lengths_unstrained_and_here_ang": ["4 Al–Al: 3.07 to 3.28", "2 Al–Al: 2.70 to 2.80", "8 Cu–Al: 2.55 to 2.64", "8 Cu–Al: 2.55 to 2.59", "4 Al–Al: 2.85 to 2.87", "2 Cu–Cu: 2.40 to 2.38", "4 Al–Al: 3.07 to 2.90"], "structure": {"cell_ang": [[2.83, 2.385, -3.33], [-2.83, 2.385, 3.33], [2.83, -2.385, 3.33]], "atoms_ang": ["Cu 0.000 1.192 0.000", "Cu 0.000 3.577 0.000", "Al 3.658 0.000 1.129", "Al -0.829 2.385 2.200", "Al 0.829 0.000 2.200", "Al 2.001 2.385 1.129"]}}, "run_times": ["r²SCAN relaxation of the crystal, in VASP (6 atoms): 330 s on 32 vCPUs (AMD EPYC).", "r²SCAN relaxations along the path, in VASP (6 atoms): 1,297 s on 32 vCPUs (AMD EPYC).", "r²SCAN phonons and stiffness of the unstrained crystal, in VASP (24 atoms): 1,826 s on 32 vCPUs (Intel Xeon).", "r²SCAN phonons and stiffness of the strained crystal, in VASP (24 atoms): 3,086 s on 32 vCPUs (Intel Xeon).", "PBEsol relaxation of the crystal, in VASP (6 atoms): 41 s on 32 vCPUs (AMD EPYC).", "PBEsol relaxations along the path, in VASP (6 atoms): 501 s on 32 vCPUs (AMD EPYC).", "RPBE relaxation of the crystal, in VASP (6 atoms): 67 s on 32 vCPUs (AMD EPYC).", "RPBE relaxations along the path, in VASP (6 atoms): 646 s on 32 vCPUs (AMD EPYC)."]}